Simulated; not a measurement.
{"formula": "La5ZnSn3", "space_group": "P6_3/mcm", "property": "Bader charges", "method": {"name": "r²SCAN, with Bader's analysis of the density", "program": "our DFT code", "known_error": "In our tests on over 100 crystals, our DFT code's and VASP's mean charges of an element differed by 0.01 e in the median, and by about 0.3 e at most, in perchlorates, where our DFT code's match a calculation with all the electrons."}, "notes": ["Sites are numbered by element in the order of the structure's list, and are given only where an element's atoms differ by 0.05 e or more.", "A Bader charge is not an oxidation state: in a salt it's usually smaller, and in an alloy it also counts how the atoms share the space.", "Our own script averages the atoms' charges, and gives any maximum of the density on a bond between two like atoms of a non-metal or metalloid to those atoms.", "Electrons between the atoms, as in an electride, count as an atom's unless the density has a maximum there.", "The values leave out spin–orbit coupling.", "The remaining notes are on the crystal's structure and ground state.", "r²SCAN can give a metal moments that are too large, or that the real one lacks, and can choose the wrong order."], "structure": {"cell": {"a": 9.753, "c": 6.897}, "sites": [["La", "4d", "1/3", "2/3", 0], ["La", "6g", 0.2753, 0, 0.25], ["Zn", "2b", 0, 0, 0], ["Sn", "6g", 0.6258, 0, 0.25]], "relaxed_in": "r²SCAN", "starting_structure": "a guess, made by putting other elements into another crystal's structure, and relaxing or resizing it with learned potentials"}, "values": {"mean_charges_e": {"La": 1.22, "Zn": -0.7, "Sn": -1.8}, "charges_of_unlike_sites_e": {"La1": 1.08, "La2": 1.31}, "mean_basin_volumes_Å3": {"La": 26.4, "Zn": 26.2, "Sn": 42.0}}, "ground_state": {"method": "r²SCAN", "program": "our DFT code", "energy_above_hull_meV_per_atom": 38, "magnetic_order": "ferromagnetic"}, "run_times": {"this_property": ["Our DFT code, r²SCAN single point with Bader charges (18 atoms, 252 k-points, spin-polarised): 83 s on 16 vCPUs (AMD EPYC)."]}}